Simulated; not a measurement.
{"series": "Reactions of IrCl(CO)2 in the gas: oxidative addition", "what_changes": "the other molecule", "about": "These values are gathered from the members' own records, and the series may have further members that aren't given here. A pair of members is compared in the methods that have both. The methods disagree on it if two put it in opposite orders, each by more than any stated margin, and it's otherwise too close to tell if one is within that margin. Signs are counted likewise. A percentage is null where the mean size is within the margin. Agreement between methods doesn't show that they're right.", "quantities": [{"quantity": "the reaction's enthalpy at 298 K, in kJ/mol", "methods_and_checks": ["Single points in def2-TZVPD in PySCF, on ωB97X-D3(BJ) structures (or in a few cases ωB97X-V's) that the learned potential OrbMol-v2 proposed, with harmonic thermal terms. Each is one reaction of free molecules in the gas, which was listed by rule, and the pair may react faster in another way. Against measurements on small molecules, ωB97M-V missed three of our five marks. Its reaction enthalpies are off by 7 kJ/mol on average (8%) in 27 cases with no transition metal, which passed, and by 20 (24%) in 14 with one, which missed. Its 16 rates of abstraction are off threefold on average, which passed. Its 12 other rates are off twentyfold, and their changes between like cases by 106%, which missed. The worst are its only two of transition metals: Ti(NMe2)4 with NH3 is ten million times too slow, for no known reason, and Fe(CO)4 with H2, which changes spin, 20,000 times too fast. Its 20 activation energies are off by 7 kJ/mol (42%), which missed. In that order CCSD(T), which lacks that Ti case, is off by 6%, 16%, elevenfold, eightfold and 21%. Four more cases have no calculated rate. Nearly all the rates are of silanes and germanes, and none is of Mo, W, Ru, Rh or Ir, nor of an exchange between centres, a silylation, an addition to an oxo or a transfer of O."], "members": [{"member": "IrCl(CO)2 + CH3CH2I → Ir(C2H5)ClI(CO)2", "note": "Its own record has doubts.", "ωB97M-V": -119.5, "PW6B95-D3(BJ)": -114.3, "PBE0-D3(BJ)": -120.1, "r²SCAN-D4": -125.4}, {"member": "IrCl(CO)2 + CH3OH → IrH(CH3O)Cl(CO)2", "note": "Its own record has doubts.", "ωB97M-V": -39.2, "PW6B95-D3(BJ)": -27.3, "PBE0-D3(BJ)": -31.6, "r²SCAN-D4": -49.5}, {"member": "IrCl(CO)2 + CH4 → IrH(CH3)Cl(CO)2", "note": "Its own record has doubts.", "ωB97M-V": -9.3, "PW6B95-D3(BJ)": 10.7, "PBE0-D3(BJ)": 0.7, "r²SCAN-D4": 0.7}, {"member": "IrCl(CO)2 + H2 → IrH2Cl(CO)2", "note": "Its own record has doubts.", "ωB97M-V": -83.8, "PW6B95-D3(BJ)": -59.4, "PBE0-D3(BJ)": -67.3, "r²SCAN-D4": -59.8}, {"member": "IrCl(CO)2 + H2O → IrH(OH)Cl(CO)2", "note": "Its own record has doubts.", "ωB97M-V": -42.8, "PW6B95-D3(BJ)": -29.4, "PBE0-D3(BJ)": -34.8, "r²SCAN-D4": -51.0}, {"member": "IrCl(CO)2 + HCl → IrHCl2(CO)2", "note": "Its own record has doubts.", "ωB97M-V": -99.3, "PW6B95-D3(BJ)": -87.6, "PBE0-D3(BJ)": -93.5, "r²SCAN-D4": -99.9}, {"member": "IrCl(CO)2 + HI → IrHClI(CO)2", "note": "Its own record has doubts.", "ωB97M-V": -128.0, "PW6B95-D3(BJ)": -119.6, "PBE0-D3(BJ)": -126.3, "r²SCAN-D4": -126.7}, {"member": "IrCl(CO)2 + NH3 → IrH(NH2)Cl(CO)2", "note": "Its own record has doubts.", "ωB97M-V": -51.2, "PW6B95-D3(BJ)": -37.4, "PBE0-D3(BJ)": -46.3, "r²SCAN-D4": -56.0}, {"member": "IrCl(CO)2 + Si2H6 → Ir(SiH3)2Cl(CO)2", "ωB97M-V": -171.6, "PW6B95-D3(BJ)": -152.1, "PBE0-D3(BJ)": -153.3, "r²SCAN-D4": -146.5}, {"member": "IrCl(CO)2 + SiH2Cl2 → Ir(SiH2Cl)Cl2(CO)2", "note": "Its own record has doubts.", "ωB97M-V": -82.1, "PW6B95-D3(BJ)": -74.6, "PBE0-D3(BJ)": -80.2, "r²SCAN-D4": -79.3}, {"member": "IrCl(CO)2 + SiH2Cl2 → IrH(SiHCl2)Cl(CO)2", "note": "Its own record has doubts.", "ωB97M-V": -139.3, "PW6B95-D3(BJ)": -119.6, "PBE0-D3(BJ)": -126.6, "r²SCAN-D4": -119.0}, {"member": "IrCl(CO)2 + SiH4 → IrH(SiH3)Cl(CO)2", "note": "Its own record has doubts.", "ωB97M-V": -122.3, "PW6B95-D3(BJ)": -103.4, "PBE0-D3(BJ)": -110.7, "r²SCAN-D4": -103.0}], "agreement": {"margin": 4.0, "all methods": {"on_each_member's_sign": {"agree": 11, "disagree": 1}, "on_each_pair's_order": {"agree": 58, "disagree": 2, "too_close_to_tell": 6}}, "PW6B95-D3(BJ) against ωB97M-V": {"on_each_member's_sign": {"agree": 11, "disagree": 1}, "on_each_pair's_order": {"agree": 62, "disagree": 0, "too_close_to_tell": 4}, "mean_difference": 14.5, "mean_absolute_difference_as_percent_of_the_mean_size": 16.0, "mean_absolute_difference_in_changes_between_members_as_percent_of_their_mean_size": 12.3}, "PBE0-D3(BJ) against ωB97M-V": {"on_each_member's_sign": {"agree": 11, "disagree": 0, "too_close_to_tell": 1}, "on_each_pair's_order": {"agree": 62, "disagree": 0, "too_close_to_tell": 4}, "mean_difference": 8.2, "mean_absolute_difference_as_percent_of_the_mean_size": 9.2, "mean_absolute_difference_in_changes_between_members_as_percent_of_their_mean_size": 12.3}, "r²SCAN-D4 against ωB97M-V": {"on_each_member's_sign": {"agree": 11, "disagree": 0, "too_close_to_tell": 1}, "on_each_pair's_order": {"agree": 58, "disagree": 2, "too_close_to_tell": 6}, "mean_difference": 6.08, "mean_absolute_difference_as_percent_of_the_mean_size": 12.2, "mean_absolute_difference_in_changes_between_members_as_percent_of_their_mean_size": 27.0}}}, {"quantity": "the enthalpy of the fastest path's highest saddle over the free reactants at 298 K, in kJ/mol", "methods_and_checks": ["Single points in def2-TZVPD in PySCF, on ωB97X-D3(BJ) structures (or in a few cases ωB97X-V's) that the learned potential OrbMol-v2 proposed, with harmonic thermal terms. Each is one reaction of free molecules in the gas, which was listed by rule, and the pair may react faster in another way. Against measurements on small molecules, ωB97M-V missed three of our five marks. Its reaction enthalpies are off by 7 kJ/mol on average (8%) in 27 cases with no transition metal, which passed, and by 20 (24%) in 14 with one, which missed. Its 16 rates of abstraction are off threefold on average, which passed. Its 12 other rates are off twentyfold, and their changes between like cases by 106%, which missed. The worst are its only two of transition metals: Ti(NMe2)4 with NH3 is ten million times too slow, for no known reason, and Fe(CO)4 with H2, which changes spin, 20,000 times too fast. Its 20 activation energies are off by 7 kJ/mol (42%), which missed. In that order CCSD(T), which lacks that Ti case, is off by 6%, 16%, elevenfold, eightfold and 21%. Four more cases have no calculated rate. Nearly all the rates are of silanes and germanes, and none is of Mo, W, Ru, Rh or Ir, nor of an exchange between centres, a silylation, an addition to an oxo or a transfer of O."], "members": [{"member": "IrCl(CO)2 + CH3CH2I → Ir(C2H5)ClI(CO)2", "note": "Its own record has doubts.", "ωB97M-V": 7.1, "PW6B95-D3(BJ)": 0.8, "PBE0-D3(BJ)": 0.9, "r²SCAN-D4": -3.4}, {"member": "IrCl(CO)2 + CH3OH → IrH(CH3O)Cl(CO)2", "note": "Its own record has doubts.", "ωB97M-V": 34.3, "PW6B95-D3(BJ)": 38.5, "PBE0-D3(BJ)": 33.3, "r²SCAN-D4": 13.1}, {"member": "IrCl(CO)2 + CH4 → IrH(CH3)Cl(CO)2", "note": "Its own record has doubts.", "ωB97M-V": 30.2, "PW6B95-D3(BJ)": 43.6, "PBE0-D3(BJ)": 33.0, "r²SCAN-D4": 33.4}, {"member": "IrCl(CO)2 + H2 → IrH2Cl(CO)2", "note": "Its own record has doubts.", "ωB97M-V": -34.6, "PW6B95-D3(BJ)": -17.6, "PBE0-D3(BJ)": -27.4, "r²SCAN-D4": -21.1}, {"member": "IrCl(CO)2 + H2O → IrH(OH)Cl(CO)2", "note": "Its own record has doubts.", "ωB97M-V": 32.2, "PW6B95-D3(BJ)": 37.4, "PBE0-D3(BJ)": 31.4, "r²SCAN-D4": 13.2}, {"member": "IrCl(CO)2 + HCl → IrHCl2(CO)2", "note": "Its own record has doubts.", "ωB97M-V": -27.4, "PW6B95-D3(BJ)": -25.5, "PBE0-D3(BJ)": -32.8, "r²SCAN-D4": -39.1}, {"member": "IrCl(CO)2 + NH3 → IrH(NH2)Cl(CO)2", "note": "Its own record has doubts.", "ωB97M-V": 11.6, "PW6B95-D3(BJ)": 17.8, "PBE0-D3(BJ)": 8.4, "r²SCAN-D4": -2.8}, {"member": "IrCl(CO)2 + SiH2Cl2 → Ir(SiH2Cl)Cl2(CO)2", "note": "Its own record has doubts.", "ωB97M-V": -37.9, "PW6B95-D3(BJ)": -38.1, "PBE0-D3(BJ)": -40.8, "r²SCAN-D4": -37.5}], "agreement": {"margin": 4.0, "all methods": {"on_each_member's_sign": {"agree": 6, "disagree": 0, "too_close_to_tell": 2}, "on_each_pair's_order": {"agree": 21, "disagree": 2, "too_close_to_tell": 5}}, "PW6B95-D3(BJ) against ωB97M-V": {"on_each_member's_sign": {"agree": 7, "disagree": 0, "too_close_to_tell": 1}, "on_each_pair's_order": {"agree": 23, "disagree": 2, "too_close_to_tell": 3}, "mean_difference": 5.17, "mean_absolute_difference_as_percent_of_the_mean_size": 25.3, "mean_absolute_difference_in_changes_between_members_as_percent_of_their_mean_size": 24.1}, "PBE0-D3(BJ) against ωB97M-V": {"on_each_member's_sign": {"agree": 7, "disagree": 0, "too_close_to_tell": 1}, "on_each_pair's_order": {"agree": 23, "disagree": 1, "too_close_to_tell": 4}, "mean_difference": -1.19, "mean_absolute_difference_as_percent_of_the_mean_size": 13.7, "mean_absolute_difference_in_changes_between_members_as_percent_of_their_mean_size": 14.2}, "r²SCAN-D4 against ωB97M-V": {"on_each_member's_sign": {"agree": 6, "disagree": 0, "too_close_to_tell": 2}, "on_each_pair's_order": {"agree": 21, "disagree": 2, "too_close_to_tell": 5}, "mean_difference": -7.46, "mean_absolute_difference_as_percent_of_the_mean_size": 43.6, "mean_absolute_difference_in_changes_between_members_as_percent_of_their_mean_size": 39.3}}}]}